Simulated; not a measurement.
{"material": "C2/m Y₂Si₂O₇(110) on F-43m ZnTe(110)", "family": "junctions of semiconductors and insulators", "design": {"substrate": "ZnTe", "film": "Y2Si2O7", "fit": 1}, "method": "One abrupt interface between two stoichiometric slabs in vacuum, at 0 K, with the film strained to the substrate. Indices are on the axes of each space group's standard setting. Each crystal was relaxed beforehand in r²SCAN+rVV10 in VASP. The learned potential PET-MAD ranked its faces and endings, and with D3 chose the arrangement, and but for magnetic metals and some other magnets set the film's thinning and inner displacements and each slab's far face, which DFT holds as they are. r²SCAN+rVV10 in our DFT code (PAW, 480 eV, dipole correction) relaxed up to 6 Å on each side of the interface, and the same atoms of each slab alone, for up to three pairs of endings. The values are those of the pair with the highest work of separation less the cost of its two cuts, which is the potential's less what the bare slabs gain in DFT. Band edges are those of the unstrained bulk crystals in HSE06, plus any spin–orbit shift from r²SCAN in VASP, lined up by the atoms' potentials in each slab's middle, and followed to the interface along any field there.", "check_against_measurements": {"summary": "The valence offsets were compared with published measurements on 103 pairs, whatever face was measured, and the conduction offsets on 40, many of them derived from measured gaps. They were 0.91 and 0.93 eV off (root mean square). Half of the valence offsets were within 0.38 eV, but 19 missed by over 1 eV, and the worst by 3.9 eV. Sorted afterwards, those with a face that is said to be made neutral by a partly filled plane, or with a warning of a field, did no better than predicting no change, and those with a gap of over 6 eV were about 1.2 eV off. The work and the dipole are unchecked. About a fifth of the library was added after this comparison: most of its magnets, ordered alloys and semimetals, every crystal of over 24 atoms, and those with Pr, Nd or a noble gas.", "properties": {"valence offset": {"bar": "missed, with a mean error in a change of 0.92 eV, against a bar of 0.35 and 1.76 for predicting no change", "least_change_taken_as_resolved": "0.95 eV"}, "conduction offset": {"bar": "missed, with a mean error in a change of 0.70 eV, against a bar of 0.35 and 1.42 for predicting no change", "least_change_taken_as_resolved": "0.95 eV"}}}, "known_limit": "Our DFT code often warns that a k-mesh, which is shifted off Γ, lacks the crystal's symmetry. For 107 bulk crystals with that warning, the HSE06 gaps were within 0.1 eV of VASP's. Its effect on the slabs is untested.", "warnings": ["Nothing tests how far the two crystals would react in time, or whether this interface could be grown. Other faces, endings or oxygen contents can give very different values."], "caution": "Some of these results are doubtful; see the notes after them.", "substrate": {"formula": "ZnTe", "space_group": "F-43m", "lattice_lengths_A": [6.085, 6.085, 6.085], "face": "(110)", "cells_in_the_ending": 1, "outer_planes_before_relaxing": "ZnTe, ZnTe at 2.2 Å", "on_the_relaxed_bare_face": "each element's outermost atom lies at a depth of 0.0 Å for Te and 0.7 Å for Zn", "hse06_gap_eV": 2.03, "r2scan_rvv10_gap_without_spin_orbit_coupling_eV": 1.83, "spin_orbit_coupling_included": true, "bare_ionisation_energy_eV": 5.37, "bare_electron_affinity_eV": 3.34}, "film": {"formula": "Y2Si2O7", "space_group": "C2/m", "lattice_lengths_A": [6.876, 8.965, 4.718], "face": "(110)", "cells_in_the_ending": 1, "outer_planes_before_relaxing": "O₂, Y at 0.4 Å, Si at 0.9 Å, O at 1.6 Å", "on_the_relaxed_bare_face": "each element's outermost atom lies at a depth of 0.0 Å for O, 0.5 Å for Y and 0.9 Å for Si", "note": "The lattice lengths are the unstrained crystal's, and the bare levels the strained film's.", "hse06_gap_eV": 6.62, "r2scan_rvv10_gap_without_spin_orbit_coupling_eV": 5.37, "spin_orbit_coupling_included": true, "bare_ionisation_energy_eV": 7.39, "bare_electron_affinity_eV": 0.77}, "fit": "4 cells of Y₂Si₂O₇(110) on 4 of ZnTe(110), with [1-1-2] along [1-1-2], in 104.7 Å² and 248 atoms; the film is strained by +3.6% and −4.4% in the plane and +1.0% along its normal", "values": {"valence_offset_eV": -2.93, "conduction_offset_eV": 1.66, "work_of_separation_J_per_m2": 0.38, "shortest_distance_across_A": 2.01, "interface_dipole_eV": -0.9, "alignment": "straddling (type I), with the lower conduction edge in ZnTe and the higher valence edge in ZnTe"}, "standard_errors": {}, "definitions": {"valence_offset_eV": "The film's valence edge less the substrate's.", "conduction_offset_eV": "The film's conduction edge less the substrate's.", "work_of_separation_J_per_m2": "The energy to part the interface into two relaxed slabs, with the film still strained.", "shortest_distance_across_A": "The shortest distance between an atom of the substrate and one of the film.", "interface_dipole_eV": "How far joining raises the film's levels against the substrate's, from where a common vacuum level puts them."}, "search": ["the learned potential PET-MAD, with D3's dispersion, relaxed 32 placings, and has a work of separation of 0.42 J/m² for this one", "ZnTe ends, before relaxing and in one cell of its face, in ZnTe, ZnTe at 2.2 Å", "Y₂Si₂O₇ ends, before relaxing and in one cell of its face, in O₂, Y at 0.4 Å, Si at 0.9 Å, O at 1.6 Å"], "other_endings": [], "bonding": "shortest distance across 2.01 Å (O–Zn, the film's atom first); contacts within 1.17 times their covalent radii and 0.7 Å of both atoms' shortest: O–Zn 2.9 per nm² at 2.01–2.03 Å, Y–Te 4.8 per nm² at 3.11–3.61 Å, Y–Zn 1.0 per nm² at 3.56 Å", "structure": {"cell_A": [[4.303, 6.085, 0.0], [-12.909, 6.085, 0.0], [0.0, 0.0, 53.76]], "symbols": "Zn Te Zn Te Zn Te Zn Te Zn Te Zn Te Zn Te Zn Te Zn Te Zn Te Zn Te Zn Te Zn Te Zn Te Zn Te Zn Te Zn Te Zn Te Zn Te Zn Te Zn Te Zn Te Zn Te Zn Te Zn Te Zn Te Zn Te Zn Te Zn Te Zn Te Zn Te Zn Te Zn Te Zn Te Zn Te Zn Te O O Y Si O O O Si Y O O O O Y Si O O O Si Y O O O O Y Si O O O Si Y O O O O Y Si O O O Si Y O O O O Y Si O O O Si Y O O O O Y Si O O O Si Y O O O O Y Si O O O Si Y O O O O Y Si O O O Si Y O O O O Y Si O O O Si Y O O O O Y Si O O O Si Y O O O O Y Si O O O Si Y O O O O Y Si O O O Si Y O O O O Y Si O O O Si Y O O O O Y Si O O O Si Y O O O O Y Si O O O Si Y O O O O Y Si O O O Si Y O O", "substrate_atoms": 72, "positions_from_the_learned_potential_A": [[-8.61, 5.62, 7.61], [-6.46, 10.49, 6.88], [-6.46, 9.14, 9.14], [-8.61, 7.61, 9.25], [-8.61, 12.16, 11.39], [-6.45, 10.63, 11.35], [-6.45, 9.13, 13.52], [-8.61, 7.61, 13.52], [-8.61, 6.09, 15.67], [-6.45, 10.65, 15.67], [-6.45, 9.13, 17.82], [-8.61, 7.61, 17.82], [-8.57, 6.15, 20.03], [-6.45, 10.76, 19.88], [-6.45, 9.27, 21.99], [-8.54, 7.69, 22.22], [-8.44, 6.19, 24.43], [-6.16, 10.57, 24.22], [-4.31, 5.62, 7.61], [-6.46, 4.4, 6.88], [-6.46, 3.06, 9.14], [-4.31, 7.61, 9.25], [-8.61, 6.07, 11.39], [-6.45, 4.55, 11.35], [-2.15, 9.13, 13.52], [-4.3, 7.61, 13.52], [-4.3, 6.09, 15.67], [-6.45, 4.56, 15.67], [-2.15, 9.13, 17.82], [-4.3, 7.61, 17.82], [-4.26, 6.06, 19.92], [-6.43, 4.59, 19.97], [-6.37, 3.12, 22.16], [-4.29, 7.79, 21.9], [-4.41, 5.8, 23.43], [-6.38, 4.5, 24.4], [-8.61, 11.7, 7.61], [2.15, 4.4, 6.88], [2.15, 3.06, 9.14], [-0.0, 1.53, 9.25], [0.0, 6.07, 11.39], [2.15, 4.55, 11.35], [2.15, 3.04, 13.52], [0.0, 1.52, 13.52], [0.0, 0.0, 15.67], [2.15, 4.56, 15.67], [2.15, 3.04, 17.82], [-0.0, 1.52, 17.82], [-0.04, 0.02, 20.01], [2.13, 4.53, 19.98], [-10.84, 8.98, 22.05], [-0.0, 1.32, 22.31], [-8.58, 11.56, 24.4], [1.95, 4.38, 24.24], [-0.01, 5.62, 7.61], [-2.15, 4.4, 6.88], [-2.15, 3.06, 9.14], [-0.0, 7.61, 9.25], [-4.3, 6.07, 11.39], [-2.15, 4.55, 11.35], [-2.15, 3.04, 13.52], [-0.0, 7.61, 13.52], [0.0, 6.09, 15.67], [-2.15, 4.56, 15.67], [-2.15, 3.04, 17.82], [-0.0, 7.61, 17.82], [-0.0, 6.08, 20.0], [-2.12, 4.53, 19.95], [-2.07, 2.93, 22.04], [0.02, 7.61, 22.17], [-0.35, 6.23, 24.38], [-2.27, 4.6, 24.02], [-7.48, 11.08, 46.6], [-10.23, 8.63, 46.88], [-8.37, 7.57, 46.34], [-6.0, 10.84, 45.97], [-9.6, 6.12, 45.37], [-6.19, 10.0, 44.54], [-8.1, 8.1, 44.29], [0.39, 1.56, 43.51], [-9.25, 6.36, 43.14], [-7.08, 5.62, 42.74], [-11.42, 6.86, 42.59], [-9.71, 4.86, 41.42], [-8.65, 7.68, 41.41], [-7.6, 11.47, 40.98], [-8.5, 4.16, 40.57], [-7.57, 5.27, 39.84], [-10.26, 7.91, 39.34], [-11.89, 5.99, 38.83], [-10.95, 7.11, 38.1], [-7.56, 5.89, 37.69], [-6.49, 9.68, 37.27], [-9.75, 6.41, 37.25], [-8.01, 4.42, 35.99], [-6.95, 7.24, 35.97], [-10.2, 4.94, 35.55], [-7.87, 8.28, 35.13], [0.59, 1.79, 34.41], [-8.56, 7.47, 33.9], [-10.18, 5.55, 33.39], [-9.25, 6.67, 32.67], [-6.93, 10.01, 32.25], [-10.17, 7.72, 31.83], [-8.04, 5.97, 31.81], [-7.41, 8.62, 30.61], [-10.58, 5.28, 30.52], [-8.49, 4.49, 30.0], [-11.66, 6.22, 29.76], [-10.82, 7.27, 28.82], [-7.5, 6.88, 28.86], [-8.08, 4.7, 27.65], [-7.5, 6.22, 27.32], [-10.76, 7.98, 26.77], [-8.63, 6.92, 26.31], [-7.08, 9.67, 27.11], [-6.4, 6.52, 46.6], [-4.85, 10.15, 46.88], [-2.99, 9.09, 46.34], [-4.93, 6.27, 45.97], [-4.22, 7.64, 45.37], [-5.11, 5.44, 44.54], [-7.02, 3.53, 44.29], [-7.14, 9.17, 43.51], [-3.87, 7.88, 43.14], [-1.71, 7.14, 42.74], [-6.04, 8.38, 42.59], [-4.33, 6.38, 41.42], [-3.28, 9.2, 41.41], [-6.52, 6.9, 40.98], [-3.12, 5.68, 40.57], [-2.19, 6.79, 39.84], [-4.88, 9.43, 39.34], [-6.51, 7.52, 38.83], [-5.57, 8.63, 38.1], [-2.18, 7.41, 37.69], [-5.42, 5.12, 37.27], [-4.37, 7.93, 37.25], [-2.63, 5.94, 35.99], [-1.57, 8.76, 35.97], [-4.82, 6.46, 35.55], [-6.8, 3.72, 35.13], [-6.94, 9.4, 34.41], [-3.18, 8.99, 33.9], [-4.81, 7.07, 33.39], [-3.87, 8.19, 32.67], [-5.85, 5.44, 32.25], [-4.79, 9.24, 31.83], [-2.66, 7.49, 31.81], [-6.36, 3.89, 30.41], [-5.37, 6.71, 30.53], [-3.11, 5.99, 30.18], [-6.35, 7.74, 29.75], [-5.25, 8.7, 28.98], [-1.37, 8.65, 28.1], [-2.26, 6.17, 28.17], [-1.74, 7.35, 27.17], [-5.05, 8.9, 26.84], [-3.15, 7.56, 26.34], [-5.94, 6.53, 26.85], [-1.03, 8.04, 46.6], [-3.77, 5.58, 46.88], [-1.92, 4.53, 46.34], [0.45, 7.79, 45.97], [-3.14, 3.08, 45.37], [0.27, 6.96, 44.54], [-1.64, 5.06, 44.29], [-6.06, 4.6, 43.51], [-2.8, 3.31, 43.14], [-0.63, 2.57, 42.74], [-4.97, 3.82, 42.59], [-3.25, 1.82, 41.42], [-2.2, 4.63, 41.41], [-1.14, 8.43, 40.98], [-2.04, 1.11, 40.57], [-1.11, 2.23, 39.84], [-3.81, 4.87, 39.34], [-5.43, 2.95, 38.83], [-4.5, 4.07, 38.1], [-1.1, 2.84, 37.69], [-0.04, 6.64, 37.27], [-3.29, 3.37, 37.25], [-1.55, 1.38, 35.99], [-0.5, 4.19, 35.97], [-3.74, 1.9, 35.55], [-1.42, 5.24, 35.13], [-5.86, 4.83, 34.41], [-2.11, 4.43, 33.9], [-3.73, 2.51, 33.39], [-2.8, 3.63, 32.67], [-0.47, 6.97, 32.25], [-3.71, 4.68, 31.83], [-1.59, 2.93, 31.81], [-0.96, 5.43, 30.78], [-4.23, 2.2, 30.34], [-2.07, 1.45, 30.11], [-5.14, 3.28, 29.5], [-4.28, 4.54, 28.93], [-0.96, 3.53, 29.07], [-1.68, 1.42, 27.89], [-1.18, 2.95, 27.51], [-3.88, 5.22, 26.87], [-2.42, 3.67, 26.85], [-0.4, 6.84, 26.3], [0.05, 3.48, 46.6], [1.61, 7.11, 46.88], [3.46, 6.05, 46.34], [1.53, 3.23, 45.97], [2.24, 4.6, 45.37], [1.34, 2.39, 44.54], [-0.57, 0.49, 44.29], [-0.68, 6.12, 43.51], [2.58, 4.83, 43.14], [-8.16, 10.18, 42.74], [0.41, 5.34, 42.59], [2.12, 3.34, 41.42], [3.18, 6.16, 41.41], [-0.07, 3.86, 40.98], [-9.57, 8.72, 40.57], [-8.64, 9.84, 39.84], [1.57, 6.39, 39.34], [-0.06, 4.47, 38.83], [0.88, 5.59, 38.1], [-8.63, 10.45, 37.69], [1.04, 2.07, 37.27], [2.09, 4.89, 37.25], [-9.08, 8.98, 35.99], [-8.03, 11.8, 35.97], [1.64, 3.42, 35.55], [-0.34, 0.67, 35.13], [-0.48, 6.35, 34.41], [3.27, 5.95, 33.9], [1.65, 4.03, 33.39], [2.58, 5.15, 32.67], [0.6, 2.4, 32.25], [1.67, 6.2, 31.83], [-9.12, 10.53, 31.81], [0.13, 0.93, 30.64], [1.21, 3.68, 30.54], [-9.59, 9.07, 30.08], [0.06, 4.59, 29.83], [0.92, 5.64, 28.93], [-8.3, 11.23, 28.93], [-9.77, 9.71, 27.66], [-8.35, 10.57, 27.41], [1.66, 5.82, 26.98], [-8.71, 11.79, 26.39], [0.28, 3.0, 26.82]], "relaxed_positions_A": [[-8.61, 5.62, 7.61], [-6.46, 10.49, 6.88], [-6.46, 9.14, 9.14], [-8.61, 7.61, 9.25], [-8.61, 12.16, 11.39], [-6.45, 10.63, 11.35], [-6.45, 9.13, 13.52], [-8.61, 7.61, 13.52], [-8.61, 6.09, 15.67], [-6.45, 10.65, 15.67], [-6.45, 9.13, 17.82], [-8.61, 7.61, 17.82], [-8.57, 6.16, 20.04], [-6.45, 10.76, 19.88], [-6.47, 9.28, 21.99], [-8.55, 7.69, 22.23], [-8.43, 6.18, 24.43], [-6.17, 10.58, 24.21], [-4.31, 5.62, 7.61], [-6.46, 4.4, 6.88], [-6.46, 3.06, 9.14], [-4.31, 7.61, 9.25], [-8.61, 6.07, 11.39], [-6.45, 4.55, 11.35], [-2.15, 9.13, 13.52], [-4.3, 7.61, 13.52], [-4.3, 6.09, 15.67], [-6.45, 4.56, 15.67], [-2.15, 9.13, 17.82], [-4.3, 7.61, 17.82], [-4.26, 6.06, 19.92], [-6.44, 4.6, 19.96], [-6.38, 3.13, 22.15], [-4.3, 7.8, 21.9], [-4.42, 5.81, 23.42], [-6.38, 4.49, 24.39], [-8.61, 11.7, 7.61], [2.15, 4.4, 6.88], [2.15, 3.06, 9.14], [-0.0, 1.53, 9.25], [0.0, 6.07, 11.39], [2.15, 4.55, 11.35], [2.15, 3.04, 13.52], [0.0, 1.52, 13.52], [0.0, 0.0, 15.67], [2.15, 4.56, 15.67], [2.15, 3.04, 17.82], [0.0, 1.52, 17.82], [-0.04, 0.03, 20.02], [2.13, 4.54, 19.98], [-10.84, 9.0, 22.04], [-0.01, 1.33, 22.33], [-8.59, 11.56, 24.42], [1.94, 4.4, 24.23], [-0.01, 5.62, 7.61], [-2.15, 4.4, 6.88], [-2.15, 3.06, 9.14], [-0.0, 7.61, 9.25], [-4.3, 6.07, 11.39], [-2.15, 4.55, 11.35], [-2.15, 3.04, 13.52], [0.0, 7.61, 13.52], [0.0, 6.09, 15.67], [-2.15, 4.56, 15.67], [-2.15, 3.04, 17.82], [0.0, 7.61, 17.82], [-0.01, 6.09, 20.0], [-2.12, 4.53, 19.95], [-2.07, 2.94, 22.04], [0.01, 7.62, 22.17], [-0.36, 6.23, 24.38], [-2.29, 4.6, 24.02], [-7.48, 11.08, 46.6], [-10.23, 8.62, 46.88], [-8.37, 7.56, 46.34], [-6.0, 10.83, 45.98], [-9.6, 6.12, 45.37], [-6.19, 10.0, 44.55], [-8.1, 8.09, 44.3], [0.39, 1.56, 43.51], [-9.25, 6.35, 43.14], [-7.09, 5.61, 42.75], [-11.42, 6.85, 42.6], [-9.71, 4.86, 41.43], [-8.66, 7.67, 41.42], [-7.6, 11.46, 40.99], [-8.5, 4.15, 40.58], [-7.57, 5.27, 39.85], [-10.27, 7.9, 39.35], [-11.89, 5.99, 38.83], [-10.96, 7.11, 38.11], [-7.56, 5.88, 37.7], [-6.5, 9.68, 37.27], [-9.75, 6.41, 37.25], [-8.01, 4.42, 35.99], [-6.95, 7.23, 35.98], [-10.2, 4.94, 35.55], [-7.87, 8.27, 35.14], [0.59, 1.78, 34.41], [-8.56, 7.46, 33.91], [-10.19, 5.55, 33.4], [-9.25, 6.66, 32.67], [-6.93, 10.0, 32.26], [-10.17, 7.71, 31.84], [-8.04, 5.96, 31.81], [-7.41, 8.62, 30.62], [-10.59, 5.27, 30.54], [-8.49, 4.49, 30.01], [-11.67, 6.21, 29.77], [-10.82, 7.26, 28.82], [-7.5, 6.89, 28.86], [-8.08, 4.7, 27.66], [-7.5, 6.22, 27.33], [-10.76, 7.95, 26.78], [-8.63, 6.91, 26.32], [-7.07, 9.68, 27.12], [-6.41, 6.51, 46.6], [-4.85, 10.14, 46.88], [-3.0, 9.09, 46.34], [-4.93, 6.27, 45.98], [-4.22, 7.64, 45.37], [-5.11, 5.43, 44.55], [-7.03, 3.53, 44.3], [-7.14, 9.16, 43.51], [-3.87, 7.87, 43.14], [-1.71, 7.13, 42.75], [-6.04, 8.37, 42.6], [-4.33, 6.38, 41.43], [-3.28, 9.19, 41.42], [-6.52, 6.9, 40.99], [-3.12, 5.67, 40.58], [-2.19, 6.79, 39.85], [-4.89, 9.43, 39.35], [-6.51, 7.51, 38.83], [-5.58, 8.63, 38.11], [-2.18, 7.4, 37.7], [-5.42, 5.11, 37.27], [-4.37, 7.93, 37.25], [-2.63, 5.94, 35.99], [-1.58, 8.75, 35.98], [-4.82, 6.46, 35.55], [-6.8, 3.71, 35.14], [-6.94, 9.39, 34.41], [-3.18, 8.99, 33.91], [-4.81, 7.07, 33.4], [-3.87, 8.19, 32.67], [-5.85, 5.44, 32.26], [-4.79, 9.23, 31.84], [-2.67, 7.49, 31.81], [-6.36, 3.89, 30.42], [-5.37, 6.7, 30.54], [-3.11, 5.99, 30.18], [-6.34, 7.74, 29.76], [-5.25, 8.7, 28.98], [-1.38, 8.65, 28.11], [-2.25, 6.17, 28.18], [-1.74, 7.35, 27.18], [-5.04, 8.9, 26.84], [-3.15, 7.55, 26.35], [-5.95, 6.52, 26.86], [-1.03, 8.03, 46.6], [-3.77, 5.58, 46.88], [-1.92, 4.52, 46.34], [0.45, 7.79, 45.98], [-3.15, 3.07, 45.37], [0.26, 6.95, 44.55], [-1.65, 5.05, 44.3], [-6.07, 4.6, 43.51], [-2.8, 3.31, 43.14], [-0.63, 2.57, 42.75], [-4.97, 3.81, 42.6], [-3.26, 1.81, 41.43], [-2.2, 4.63, 41.42], [-1.15, 8.42, 40.99], [-2.05, 1.11, 40.58], [-1.11, 2.22, 39.85], [-3.81, 4.86, 39.35], [-5.44, 2.95, 38.83], [-4.5, 4.06, 38.11], [-1.1, 2.84, 37.7], [-0.04, 6.63, 37.27], [-3.29, 3.36, 37.25], [-1.55, 1.37, 35.99], [-0.5, 4.19, 35.98], [-3.75, 1.89, 35.55], [-1.42, 5.23, 35.14], [-5.87, 4.83, 34.41], [-2.11, 4.42, 33.91], [-3.73, 2.51, 33.4], [-2.8, 3.62, 32.67], [-0.48, 6.96, 32.26], [-3.72, 4.67, 31.84], [-1.59, 2.92, 31.81], [-0.95, 5.42, 30.79], [-4.23, 2.2, 30.35], [-2.07, 1.45, 30.12], [-5.14, 3.27, 29.51], [-4.27, 4.53, 28.94], [-0.95, 3.52, 29.08], [-1.68, 1.42, 27.9], [-1.17, 2.94, 27.52], [-3.87, 5.21, 26.88], [-2.4, 3.67, 26.85], [-0.41, 6.84, 26.31], [0.05, 3.47, 46.6], [1.6, 7.1, 46.88], [3.46, 6.04, 46.34], [1.53, 3.23, 45.98], [2.23, 4.6, 45.37], [1.34, 2.39, 44.55], [-0.57, 0.49, 44.3], [-0.69, 6.12, 43.51], [2.58, 4.83, 43.14], [-8.16, 10.18, 42.75], [0.41, 5.33, 42.6], [2.12, 3.33, 41.43], [3.18, 6.15, 41.42], [-0.07, 3.86, 40.99], [-9.58, 8.72, 40.58], [-8.64, 9.83, 39.85], [1.57, 6.38, 39.35], [-0.06, 4.47, 38.83], [0.88, 5.58, 38.11], [-8.63, 10.44, 37.7], [1.04, 2.07, 37.27], [2.09, 4.88, 37.25], [-9.08, 8.98, 35.99], [-8.03, 11.79, 35.98], [1.63, 3.42, 35.55], [-0.34, 0.67, 35.14], [-0.49, 6.35, 34.41], [3.27, 5.94, 33.91], [1.65, 4.03, 33.4], [2.58, 5.14, 32.67], [0.6, 2.4, 32.26], [1.66, 6.19, 31.84], [-9.12, 10.53, 31.81], [0.13, 0.93, 30.64], [1.21, 3.68, 30.55], [-9.59, 9.06, 30.09], [0.07, 4.59, 29.84], [0.92, 5.63, 28.93], [-8.31, 11.22, 28.94], [-9.76, 9.68, 27.66], [-8.35, 10.56, 27.42], [1.65, 5.83, 26.98], [-8.71, 11.79, 26.41], [0.29, 2.98, 26.84]], "largest_force_eV_per_A": 0.019}, "notes_on_the_results": {"warnings": ["The joined cell has rearranged, moving an atom of O in Y₂Si₂O₇ by 1.3 Å, and another search could end elsewhere."]}, "run_times": ["structure search with the learned potential PET-MAD and D3 (248 atoms): 741 s on 16 vCPUs (AMD EPYC).", "r²SCAN+rVV10 potentials and edges of a bulk crystal in our DFT code, 2 runs (2 to 11 atoms): 4 to 6 s each on 16 vCPUs (AMD EPYC).", "HSE06 band edges of a bulk crystal in our DFT code, 2 runs (2 to 11 atoms): 8 to 26 s each on 16 vCPUs (AMD EPYC, Intel Xeon).", "r²SCAN+rVV10 relaxation of a slab in our DFT code, 3 runs (72 to 248 atoms): 111 to 371 s each on 16 vCPUs (AMD EPYC, Intel Xeon).", "r²SCAN+rVV10 single point of a slab in our DFT code, 3 runs (72 to 248 atoms): 66 to 432 s each on 16 vCPUs (AMD EPYC, Intel Xeon)."]}